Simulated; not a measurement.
{"material": "P6₃/mmc WSe₂(0001) on P6₃mc CdSe(0001)A", "family": "junctions of semiconductors and insulators", "design": {"substrate": "CdSe", "film": "WSe2", "fit": 1}, "method": "One abrupt interface between two stoichiometric slabs in vacuum, at 0 K, with the film strained to the substrate. Indices are on the axes of each space group's standard setting. Each crystal was relaxed beforehand in r²SCAN+rVV10 in VASP. The learned potential PET-MAD ranked its faces and endings, and with D3 chose the arrangement, and but for magnetic metals and some other magnets set the film's thinning and inner displacements and each slab's far face, which DFT holds as they are. r²SCAN+rVV10 in our DFT code (PAW, 480 eV, dipole correction) relaxed up to 6 Å on each side of the interface, and the same atoms of each slab alone, for up to three pairs of endings. The values are those of the pair with the highest work of separation less the cost of its two cuts, which is the potential's less what the bare slabs gain in DFT. Band edges are those of the unstrained bulk crystals in HSE06, plus any spin–orbit shift from r²SCAN in VASP, lined up by the atoms' potentials in each slab's middle, and followed to the interface along any field there.", "check_against_measurements": {"summary": "The valence offsets were compared with published measurements on 103 pairs, whatever face was measured, and the conduction offsets on 40, many of them derived from measured gaps. They were 0.91 and 0.93 eV off (root mean square). Half of the valence offsets were within 0.38 eV, but 19 missed by over 1 eV, and the worst by 3.9 eV. Sorted afterwards, those with a face that is said to be made neutral by a partly filled plane, or with a warning of a field, did no better than predicting no change, and those with a gap of over 6 eV were about 1.2 eV off. The work and the dipole are unchecked. About a fifth of the library was added after this comparison: most of its magnets, ordered alloys and semimetals, every crystal of over 24 atoms, and those with Pr, Nd or a noble gas.", "properties": {"valence offset": {"bar": "missed, with a mean error in a change of 0.92 eV, against a bar of 0.35 and 1.76 for predicting no change", "least_change_taken_as_resolved": "0.95 eV"}, "conduction offset": {"bar": "missed, with a mean error in a change of 0.70 eV, against a bar of 0.35 and 1.42 for predicting no change", "least_change_taken_as_resolved": "0.95 eV"}}}, "warnings": ["Nothing tests how far the two crystals would react in time, or whether this interface could be grown. Other faces, endings or oxygen contents can give very different values."], "caution": "Some of these results are doubtful; see the notes after them.", "substrate": {"formula": "CdSe", "space_group": "P6_3mc", "lattice_lengths_A": [4.328, 4.328, 7.049], "face": "(0001)A", "cells_in_the_ending": 4, "outer_planes_before_relaxing": "Cd₃, Se₄ at 0.9 Å", "on_the_relaxed_bare_face": "each element's outermost atom lies at a depth of 0.0 Å for Se and 0.0 Å for Cd", "hse06_gap_eV": 1.46, "r2scan_rvv10_gap_without_spin_orbit_coupling_eV": 1.08, "spin_orbit_coupling_included": true, "bare_ionisation_energy_eV": 5.75, "bare_electron_affinity_eV": 4.29}, "film": {"formula": "WSe2", "space_group": "P6_3/mmc", "lattice_lengths_A": [3.299, 3.299, 13.083], "face": "(0001)", "cells_in_the_ending": 1, "outer_planes_before_relaxing": "Se, W at 1.7 Å", "on_the_relaxed_bare_face": "each element's outermost atom lies at a depth of 0.0 Å for Se and 1.7 Å for W", "note": "The lattice lengths are the unstrained crystal's, and the bare levels the strained film's.", "hse06_gap_eV": 1.42, "r2scan_rvv10_gap_without_spin_orbit_coupling_eV": 1.12, "spin_orbit_coupling_included": true, "bare_ionisation_energy_eV": 5.08, "bare_electron_affinity_eV": 3.66}, "fit": "7 cells of WSe₂(0001) on 4 of CdSe(0001)A, with [1-540] along [11-20], in 64.9 Å² and 140 atoms; the film is strained by −0.8% and −0.8% in the plane and +0.8% along its normal", "values": {"valence_offset_eV": 0.35, "conduction_offset_eV": 0.31, "work_of_separation_J_per_m2": 0.33, "shortest_distance_across_A": 3.28, "interface_dipole_eV": -0.32, "alignment": "staggered (type II), with the lower conduction edge in CdSe and the higher valence edge in WSe₂"}, "standard_errors": {}, "definitions": {"valence_offset_eV": "The film's valence edge less the substrate's.", "conduction_offset_eV": "The film's conduction edge less the substrate's.", "work_of_separation_J_per_m2": "The energy to part the interface into two relaxed slabs, with the film still strained.", "shortest_distance_across_A": "The shortest distance between an atom of the substrate and one of the film.", "interface_dipole_eV": "How far joining raises the film's levels against the substrate's, from where a common vacuum level puts them."}, "search": ["the learned potential PET-MAD, with D3's dispersion, relaxed 32 placings of 2 pairs of endings, and has a work of separation of 0.38 J/m² for this one", "CdSe(0001)A is made neutral by a partly filled outer plane, and ends, before relaxing and in 4 cells of its face, in Cd₃, Se₄ at 0.9 Å", "WSe₂ ends, before relaxing and in one cell of its face, in Se, W at 1.7 Å"], "other_endings": ["in the same DFT with CdSe ending in Se, Cd₄ at 2.7 Å, which ranks 0.43 J/m² behind: valence offset +1.11 eV, conduction offset +1.07 eV, dipole −0.02 eV and work of separation 0.19 J/m², with a bare ionisation energy of 6.21 eV for CdSe and Se–Se nearest across (its joined cell's furthest atom, of Se, moved 2.67 Å; less sure, for a field in a slab, charge in r²SCAN's own bands, a rearranged joined cell and a rearranged bare slab)"], "bonding": "shortest distance across 3.28 Å (Se–Cd, the film's atom first); contacts within 1.17 times their covalent radii and 0.7 Å of both atoms' shortest: none", "structure": {"cell_A": [[8.657, 0.0, 0.0], [-4.328, 7.497, 0.0], [0.0, 0.0, 64.0]], "symbols": "Cd Se Se Se Se Cd Cd Cd Cd Se Se Se Se Cd Cd Cd Cd Se Se Se Se Cd Cd Cd Cd Se Se Se Se Cd Cd Cd Cd Se Se Se Se Cd Cd Cd Cd Se Se Se Se Cd Cd Cd Cd Se Se Se Se Cd Cd Cd Se W Se Se W Se Se W Se Se W Se Se W Se Se W Se Se W Se Se W Se Se W Se Se W Se Se W Se Se W Se Se W Se Se W Se Se W Se Se W Se Se W Se Se W Se Se W Se Se W Se Se W Se Se W Se Se W Se Se W Se Se W Se Se W Se Se W Se Se W Se", "substrate_atoms": 56, "positions_from_the_learned_potential_A": [[6.49, 3.73, 7.59], [6.5, 1.34, 8.62], [4.42, 4.94, 8.62], [2.17, 1.25, 8.38], [-0.09, 4.95, 8.6], [2.17, 6.24, 9.28], [4.15, 2.38, 9.59], [-2.16, 6.46, 9.59], [0.19, 2.4, 9.59], [2.16, 6.25, 12.0], [4.32, 2.49, 12.21], [-2.16, 6.26, 12.21], [0.01, 2.49, 12.21], [6.49, 1.25, 13.01], [4.33, 5.0, 13.01], [2.16, 1.25, 13.01], [0.0, 5.0, 13.01], [6.49, 1.25, 15.66], [4.33, 5.0, 15.66], [2.16, 1.25, 15.66], [0.0, 5.0, 15.66], [2.16, 6.25, 16.54], [4.33, 2.5, 16.54], [-2.16, 6.25, 16.54], [0.0, 2.5, 16.54], [2.16, 6.25, 19.19], [4.33, 2.5, 19.19], [-2.16, 6.25, 19.19], [0.0, 2.5, 19.19], [6.49, 1.25, 20.06], [4.33, 5.0, 20.06], [2.16, 1.25, 20.06], [0.0, 5.0, 20.06], [6.49, 1.25, 22.71], [4.33, 5.0, 22.71], [2.16, 1.25, 22.71], [0.0, 5.0, 22.71], [2.16, 6.25, 23.59], [4.33, 2.5, 23.59], [-2.16, 6.25, 23.59], [0.0, 2.5, 23.59], [2.18, 6.24, 26.19], [4.36, 2.51, 26.25], [-2.14, 6.24, 26.24], [-0.02, 2.52, 26.25], [6.51, 1.2, 27.15], [4.32, 5.02, 27.13], [2.17, 1.26, 27.05], [0.05, 5.03, 27.15], [6.52, 1.02, 29.79], [4.15, 5.14, 29.76], [2.17, 1.27, 29.72], [0.26, 5.16, 29.78], [4.5, 2.6, 29.89], [-2.13, 6.08, 29.98], [-0.14, 2.63, 29.94], [2.2, 3.17, 56.41], [2.81, 1.38, 54.74], [2.2, 3.17, 53.07], [2.81, 1.39, 49.75], [2.2, 3.17, 48.08], [2.81, 1.39, 46.4], [2.2, 3.16, 43.16], [2.82, 1.38, 41.49], [2.2, 3.16, 39.81], [2.79, 1.36, 36.51], [2.17, 3.14, 34.85], [2.8, 1.36, 33.18], [-0.27, 5.31, 56.41], [0.34, 3.52, 54.74], [-0.28, 5.31, 53.07], [0.34, 3.53, 49.75], [-0.28, 5.32, 48.08], [0.34, 3.53, 46.4], [-0.27, 5.31, 43.16], [0.34, 3.52, 41.49], [-0.27, 5.3, 39.81], [0.31, 3.5, 36.5], [-0.3, 5.29, 34.83], [0.32, 3.49, 33.16], [-0.89, 2.1, 56.41], [8.38, 0.31, 54.74], [-0.89, 2.09, 53.07], [8.38, 0.32, 49.75], [-0.9, 2.1, 48.08], [8.38, 0.32, 46.4], [-0.89, 2.09, 43.16], [8.38, 0.31, 41.49], [-0.89, 2.09, 39.81], [8.35, 0.29, 36.51], [-0.92, 2.07, 34.83], [8.35, 0.29, 33.15], [-2.75, 7.45, 56.41], [-2.13, 5.67, 54.74], [-2.75, 7.45, 53.07], [-2.13, 5.67, 49.75], [-2.75, 7.46, 48.08], [-2.13, 5.67, 46.4], [-2.75, 7.45, 43.16], [-2.13, 5.66, 41.49], [-2.75, 7.45, 39.81], [-2.16, 5.65, 36.5], [-2.78, 7.43, 34.84], [-2.16, 5.65, 33.16], [5.29, 4.24, 56.41], [5.91, 2.45, 54.74], [5.29, 4.24, 53.07], [5.91, 2.46, 49.75], [5.29, 4.24, 48.08], [5.91, 2.46, 46.4], [5.29, 4.23, 43.16], [5.91, 2.45, 41.49], [5.29, 4.23, 39.81], [5.88, 2.44, 36.51], [5.26, 4.22, 34.84], [5.87, 2.44, 33.17], [4.67, 1.02, 56.41], [0.96, 6.74, 54.74], [4.67, 1.02, 53.07], [0.96, 6.74, 49.75], [4.67, 1.03, 48.08], [0.96, 6.74, 46.4], [4.67, 1.02, 43.16], [0.96, 6.73, 41.49], [4.67, 1.02, 39.81], [0.93, 6.71, 36.51], [4.65, 1.0, 34.84], [0.94, 6.72, 33.15], [2.82, 6.38, 56.41], [3.43, 4.6, 54.74], [2.82, 6.38, 53.07], [3.43, 4.6, 49.75], [2.81, 6.39, 48.08], [3.43, 4.6, 46.4], [2.82, 6.38, 43.16], [3.44, 4.59, 41.49], [2.82, 6.38, 39.81], [3.4, 4.58, 36.51], [2.78, 6.36, 34.83], [3.39, 4.57, 33.17]], "relaxed_positions_A": [[6.49, 3.73, 7.59], [6.5, 1.34, 8.62], [4.42, 4.94, 8.62], [2.17, 1.25, 8.38], [-0.09, 4.95, 8.6], [2.17, 6.24, 9.28], [4.15, 2.38, 9.59], [-2.16, 6.46, 9.59], [0.19, 2.4, 9.59], [2.16, 6.25, 12.0], [4.32, 2.49, 12.21], [-2.16, 6.26, 12.21], [0.01, 2.49, 12.21], [6.49, 1.25, 13.01], [4.33, 5.0, 13.01], [2.16, 1.25, 13.01], [0.0, 5.0, 13.01], [6.49, 1.25, 15.66], [4.33, 5.0, 15.66], [2.16, 1.25, 15.66], [0.0, 5.0, 15.66], [2.16, 6.25, 16.54], [4.33, 2.5, 16.54], [-2.16, 6.25, 16.54], [0.0, 2.5, 16.54], [2.16, 6.25, 19.19], [4.33, 2.5, 19.19], [-2.16, 6.25, 19.19], [0.0, 2.5, 19.19], [6.49, 1.25, 20.06], [4.33, 5.0, 20.06], [2.16, 1.25, 20.06], [0.0, 5.0, 20.06], [6.49, 1.25, 22.71], [4.33, 5.0, 22.71], [2.16, 1.25, 22.71], [0.0, 5.0, 22.71], [2.16, 6.25, 23.59], [4.33, 2.5, 23.59], [-2.16, 6.25, 23.59], [0.0, 2.5, 23.59], [2.18, 6.25, 26.19], [4.36, 2.51, 26.25], [-2.15, 6.24, 26.24], [-0.02, 2.52, 26.24], [6.51, 1.2, 27.15], [4.31, 5.03, 27.14], [2.16, 1.26, 27.05], [0.05, 5.04, 27.14], [6.53, 1.01, 29.8], [4.14, 5.14, 29.77], [2.18, 1.26, 29.72], [0.26, 5.15, 29.77], [4.51, 2.6, 29.85], [-2.13, 6.08, 29.93], [-0.13, 2.62, 29.88], [2.17, 3.15, 56.37], [2.78, 1.37, 54.7], [2.16, 3.15, 53.03], [2.78, 1.37, 49.72], [2.16, 3.16, 48.04], [2.78, 1.37, 46.36], [2.16, 3.15, 43.12], [2.78, 1.36, 41.45], [2.16, 3.15, 39.77], [2.79, 1.36, 36.54], [2.17, 3.15, 34.87], [2.79, 1.37, 33.2], [-0.31, 5.29, 56.37], [0.31, 3.51, 54.7], [-0.31, 5.29, 53.03], [0.31, 3.52, 49.72], [-0.31, 5.3, 48.04], [0.31, 3.52, 46.36], [-0.31, 5.29, 43.12], [0.31, 3.51, 41.45], [-0.31, 5.29, 39.77], [0.31, 3.51, 36.53], [-0.3, 5.29, 34.85], [0.32, 3.49, 33.18], [-0.93, 2.08, 56.37], [8.35, 0.3, 54.7], [-0.93, 2.08, 53.03], [8.35, 0.3, 49.72], [-0.93, 2.09, 48.04], [8.34, 0.3, 46.36], [-0.93, 2.08, 43.12], [8.35, 0.29, 41.45], [-0.93, 2.08, 39.77], [8.35, 0.29, 36.53], [-0.93, 2.07, 34.85], [8.35, 0.29, 33.17], [-2.78, 7.44, 56.37], [-2.17, 5.65, 54.7], [-2.78, 7.44, 53.03], [-2.17, 5.66, 49.72], [-2.79, 7.44, 48.04], [-2.17, 5.66, 46.36], [-2.78, 7.43, 43.12], [-2.16, 5.65, 41.45], [-2.78, 7.43, 39.77], [-2.16, 5.65, 36.52], [-2.78, 7.44, 34.86], [-2.16, 5.65, 33.18], [5.26, 4.22, 56.37], [5.87, 2.44, 54.7], [5.25, 4.22, 53.03], [5.87, 2.44, 49.72], [5.25, 4.23, 48.04], [5.87, 2.44, 46.36], [5.26, 4.22, 43.12], [5.87, 2.43, 41.45], [5.26, 4.22, 39.77], [5.88, 2.44, 36.53], [5.25, 4.22, 34.86], [5.87, 2.44, 33.18], [4.64, 1.01, 56.37], [0.93, 6.72, 54.7], [4.64, 1.01, 53.03], [0.92, 6.73, 49.72], [4.63, 1.02, 48.04], [0.92, 6.73, 46.36], [4.64, 1.01, 43.12], [0.93, 6.72, 41.45], [4.64, 1.01, 39.77], [0.93, 6.71, 36.53], [4.64, 1.0, 34.86], [0.93, 6.72, 33.17], [2.78, 6.37, 56.37], [3.4, 4.58, 54.7], [2.78, 6.36, 53.03], [3.4, 4.59, 49.72], [2.78, 6.37, 48.04], [3.4, 4.59, 46.36], [2.78, 6.36, 43.12], [3.4, 4.58, 41.45], [2.78, 6.36, 39.77], [3.4, 4.58, 36.54], [2.78, 6.36, 34.85], [3.39, 4.57, 33.19]], "largest_force_eV_per_A": 0.025}, "notes_on_the_results": {"warnings": ["The slab of CdSe carries a field, by which its levels are put 0.18 eV higher at the interface than in its middle. The values are less sure for that.", "CdSe's bare levels, and so the dipole, are those of its partly filled plane, and may be far from a real surface's. So may the line-up, where the crystals hardly bond."]}, "run_times": ["structure search with the learned potential PET-MAD and D3 (140 atoms): 226 s on 16 vCPUs (AMD EPYC).", "r²SCAN+rVV10 potentials and edges of a bulk crystal in our DFT code, 2 runs (4 to 6 atoms): 6 s each on 16 vCPUs (AMD EPYC).", "HSE06 band edges of a bulk crystal in our DFT code, 2 runs (4 to 6 atoms): 15 to 26 s each on 16 vCPUs (AMD EPYC, Intel Xeon).", "r²SCAN+rVV10 relaxation of a slab in our DFT code, 5 runs (56 to 140 atoms): 51 to 315 s each on 16 vCPUs (AMD EPYC, Intel Xeon).", "r²SCAN+rVV10 single point of a slab in our DFT code, 5 runs (56 to 140 atoms): 76 to 548 s each on 16 vCPUs (AMD EPYC, Intel Xeon)."]}